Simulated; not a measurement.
{"formula": "Sr2PdCmO6", "space_group": "P2_1/c", "property": "plasma frequency and Fermi velocity", "method": {"name": "r²SCAN", "program": "The DFT code and BoltzTraP2 26.3.1", "known_error": "In our tests on 28 metals, its plasma frequencies missed the measured ones by 13% in the median and were mostly too high, most of all in the magnets Fe and FeSn, at 1.7 and 2.6 times the measured."}, "notes": ["BoltzTraP2 interpolated the bands from 534 irreducible k-points. The sums over the Fermi surface are at 300 K, without spin–orbit coupling. The plasma frequency is Drude's, unscreened. All electrons are taken to have one mean free path λ, which isn't calculated. Correlations that make electrons heavier are left out.", "In reality an actinide's 5f bands are much changed by spin–orbit coupling and by correlation, which are left out, so these figures are only a rough guide wherever those bands reach the Fermi level.", "These are the figures of the magnetic order that is given, and can change much with that order.", "The remaining notes are on the crystal's structure and ground state.", "Nearly all the compounds of Cm from which the hull is built are copies of like elements' compounds, so a missing competing phase is likelier than usual.", "Without a U, r²SCAN can turn an insulating oxide or halide with moments into a metal.", "r²SCAN can choose the wrong magnetic order in a metal."], "values": {"plasma_frequency_eV": 1.64, "rms_fermi_velocity_1e5_m_per_s": 1.92, "resistivity_times_mean_free_path_1e-16_ohm_m2": 39.8, "lowest_plasma_frequency_eV": 1.55, "highest_plasma_frequency_eV": 1.72, "resistivity_times_mean_free_path_along_best_axis_1e-16_ohm_m2": 35.8, "resistivity_times_mean_free_path_along_worst_axis_1e-16_ohm_m2": 43.8, "spin_polarisation_of_current_percent": 100}, "structure": {"cell": {"a": 5.839, "b": 5.831, "c": 9.952, "beta": 125.1}, "sites": [["Sr", "4e", 0.2384, 0.0334, 0.7472], ["Pd", "2a", 0, 0, 0], ["Cm", "2d", 0.5, 0, 0.5], ["O", "4e", 0.1656, 0.227, 0.4609], ["O", "4e", 0.2308, 0.7076, 0.4598], ["O", "4e", 0.3159, 0.017, 0.2396]], "relaxed_in": "r²SCAN", "starting_structure": "a guess, made by putting other elements into another crystal's structure, with its cell estimated from like compounds, by learned potentials and a fit to DFT's volumes"}, "ground_state": {"method": "r²SCAN", "program": "dft", "energy_above_hull_meV_per_atom": 20, "magnetic_order": "ferromagnetic"}, "notes_on_the_results": {"notes": ["The plasma frequency is 1.72 eV along b, 1.63 at 8° from a and 1.55 at 8° from the normal to the ab plane, with a root mean square of 1.64.", "The resistivity times λ is 35.8 × 10⁻¹⁶ Ω m² along b, 40.8 at 8° from c and 43.8 at 8° from the normal to the bc plane, with a harmonic mean of 39.8.", "The mean plasma frequency is 1.64 eV for the majority spin and 0.00 eV for the minority spin, which add in squares. In these sums the two spins have 0.38 and 0.00 states per eV and atom. With one relaxation time, the current's spin polarisation is 100%, in favour of the majority spin."]}, "run_times": {"this_property": ["r²SCAN single point with band energies, 6 runs (20 atoms, 360 k-points, spin-polarised): from 2.7 min (bands at 84 k-points) to 9.2 min (bands at 226 k-points) on 16 vCPUs (Intel Xeon), summing to 28 min.", "BoltzTraP2, band interpolation and Boltzmann transport, 3 runs (20 atoms, 8 bands): from 2 s (84 irreducible k-points) to 5 s (534 irreducible k-points) on 4 vCPUs, summing to 9 s.", "Together these used 7.6 vCPU-hours."]}}